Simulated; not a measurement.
{"series": "Reactions with AlH3 in the gas: exchange of ligands, by its Al–H, at a precursor's acac", "what_changes": "the precursor, which may be a fragment of one or the product of its earlier exchanges, and may never have been made", "about": "These values are gathered from the members' own records, and the series may have further members that aren't given here. A pair of members is compared in the methods that have both. The methods disagree on it if two put it in opposite orders, each by more than any stated margin, and it's otherwise too close to tell if one is within that margin. Signs are counted likewise. A percentage is null where the mean size is within the margin. Agreement between methods doesn't show that they're right.", "quantities": [{"quantity": "the reaction's enthalpy at 298 K, in kJ/mol", "methods_and_checks": ["Single points in def2-TZVPD in PySCF, on ωB97X-D3(BJ) structures (or in a few cases ωB97X-V's) that the learned potential OrbMol-v2 proposed, with harmonic thermal terms. Each is one reaction of free molecules in the gas, which was listed by rule, and the pair may react faster in another way. Against measurements on small molecules, ωB97M-V missed three of our five marks. Its reaction enthalpies are off by 7 kJ/mol on average (8%) in 27 cases with no transition metal, which passed, and by 20 (24%) in 14 with one, which missed. Its 16 rates of abstraction are off threefold on average, which passed. Its 12 other rates are off twentyfold, and their changes between like cases by 106%, which missed. The worst are its only two of transition metals: Ti(NMe2)4 with NH3 is ten million times too slow, for no known reason, and Fe(CO)4 with H2, which changes spin, 20,000 times too fast. Its 20 activation energies are off by 7 kJ/mol (42%), which missed. In that order CCSD(T), which lacks that Ti case, is off by 6%, 16%, elevenfold, eightfold and 21%. Four more cases have no calculated rate. Nearly all the rates are of silanes and germanes, and none is of Mo, W, Ru, Rh or Ir, nor of an exchange between centres, a silylation, an addition to an oxo or a transfer of O."], "members": [{"member": "Co(acac)2 + AlH3 → CoH(acac) + AlH2(acac) (acac is acetylacetonate, C5H7O2) (Co(acac)2 as a quartet) (CoH(acac) as a quartet)", "note": "Its own record has doubts.", "ωB97M-V": -69.1, "PW6B95-D3(BJ)": -69.9, "PBE0-D3(BJ)": -68.9, "r²SCAN-D4": -73.4}, {"member": "Co(acac)3 + AlH3 → CoH(acac)2 + AlH2(acac) (acac is acetylacetonate, C5H7O2)", "note": "Its own record has doubts.", "ωB97M-V": -158.0, "PW6B95-D3(BJ)": -165.6, "PBE0-D3(BJ)": -162.6, "r²SCAN-D4": -141.8}, {"member": "Cu(P(CH3)3)(acac) + AlH3 → CuH(P(CH3)3) + AlH2(acac) (acac is acetylacetonate, C5H7O2)", "note": "Its own record has doubts.", "ωB97M-V": -138.4, "PW6B95-D3(BJ)": -140.0, "PBE0-D3(BJ)": -137.0, "r²SCAN-D4": -134.6}, {"member": "Cu(acac)2 + AlH3 → CuH(acac) + AlH2(acac) (acac is acetylacetonate, C5H7O2)", "note": "Its own record has doubts.", "ωB97M-V": -111.4, "PW6B95-D3(BJ)": -109.9, "PBE0-D3(BJ)": -108.9, "r²SCAN-D4": -110.2}, {"member": "Ir(acac)(CO)2 + AlH3 → IrH(CO)2 + AlH2(acac) (acac is acetylacetonate, C5H7O2)", "note": "Its own record has doubts.", "ωB97M-V": -73.0, "PW6B95-D3(BJ)": -78.9, "PBE0-D3(BJ)": -73.0, "r²SCAN-D4": -71.8}, {"member": "Ir(acac)(cod) + AlH3 → IrH(cod) + AlH2(acac) (acac is acetylacetonate, C5H7O2) (cod is 1,5-cyclooctadiene, C8H12)", "note": "Its own record has doubts.", "ωB97M-V": -61.6, "PW6B95-D3(BJ)": -69.9, "PBE0-D3(BJ)": -66.4, "r²SCAN-D4": -66.7}, {"member": "Ir(acac)3 + AlH3 → IrH(acac)2 + AlH2(acac) (acac is acetylacetonate, C5H7O2)", "note": "Its own record has doubts.", "ωB97M-V": -179.3, "PW6B95-D3(BJ)": -190.2, "PBE0-D3(BJ)": -185.2, "r²SCAN-D4": -178.6}, {"member": "Mo(acac)3 + AlH3 → MoH(acac)2 + AlH2(acac) (acac is acetylacetonate, C5H7O2) (Mo(acac)3 as a quartet) (MoH(acac)2 as a quartet)", "note": "Its own record has doubts.", "ωB97M-V": -63.0, "PW6B95-D3(BJ)": -72.5, "PBE0-D3(BJ)": -71.0, "r²SCAN-D4": -62.8}, {"member": "MoO2(acac)2 + AlH3 → MoH(O)2(acac) + AlH2(acac) (acac is acetylacetonate, C5H7O2)", "note": "Its own record has doubts.", "ωB97M-V": -145.9, "PW6B95-D3(BJ)": -145.2, "PBE0-D3(BJ)": -146.0, "r²SCAN-D4": -135.6}, {"member": "Ni(acac)2 + AlH3 → NiH(acac) + AlH2(acac) (acac is acetylacetonate, C5H7O2) (Ni(acac)2 as a triplet) (NiH(acac) as a triplet)", "note": "Its own record has doubts.", "ωB97M-V": -88.5, "PW6B95-D3(BJ)": -89.5, "PBE0-D3(BJ)": -87.6, "r²SCAN-D4": -90.7}, {"member": "Pt(acac)2 + AlH3 → PtH(acac) + AlH2(acac) (acac is acetylacetonate, C5H7O2)", "note": "Its own record has doubts.", "ωB97M-V": -101.6, "PW6B95-D3(BJ)": -99.4, "PBE0-D3(BJ)": -94.2, "r²SCAN-D4": -83.9}, {"member": "Rh(C2H4)2(acac) + AlH3 → RhH(C2H4)2 + AlH2(acac) (acac is acetylacetonate, C5H7O2)", "note": "Its own record has doubts.", "ωB97M-V": -124.3, "PW6B95-D3(BJ)": -129.4, "PBE0-D3(BJ)": -131.1, "r²SCAN-D4": -125.9}, {"member": "Rh(acac)(cod) + AlH3 → RhH(cod) + AlH2(acac) (acac is acetylacetonate, C5H7O2) (cod is 1,5-cyclooctadiene, C8H12)", "note": "Its own record has doubts.", "ωB97M-V": -77.7, "PW6B95-D3(BJ)": -83.6, "PBE0-D3(BJ)": -81.3, "r²SCAN-D4": -76.7}, {"member": "Rh(acac)3 + AlH3 → RhH(acac)2 + AlH2(acac) (acac is acetylacetonate, C5H7O2)", "ωB97M-V": -194.4, "PW6B95-D3(BJ)": -202.5, "PBE0-D3(BJ)": -197.9, "r²SCAN-D4": -182.4}, {"member": "Ru(acac)2(CO)2 + AlH3 → RuH(acac)(CO)2 + AlH2(acac) (acac is acetylacetonate, C5H7O2)", "note": "Its own record has doubts.", "ωB97M-V": -190.7, "PW6B95-D3(BJ)": -203.7, "PBE0-D3(BJ)": -205.7, "r²SCAN-D4": -196.7}, {"member": "Ru(acac)3 + AlH3 → RuH(acac)2 + AlH2(acac) (acac is acetylacetonate, C5H7O2)", "note": "Its own record has doubts.", "ωB97M-V": -151.9, "PW6B95-D3(BJ)": -165.3, "PBE0-D3(BJ)": -165.5, "r²SCAN-D4": -151.4}, {"member": "Sc(acac)3 + AlH3 → ScH(acac)2 + AlH2(acac) (acac is acetylacetonate, C5H7O2)", "ωB97M-V": -9.6, "PW6B95-D3(BJ)": -12.8, "PBE0-D3(BJ)": -10.9, "r²SCAN-D4": -11.2}], "agreement": {"margin": 4.0, "all methods": {"on_each_member's_sign": {"agree": 17, "disagree": 0}, "on_each_pair's_order": {"agree": 125, "disagree": 2, "too_close_to_tell": 9}}, "PW6B95-D3(BJ) against ωB97M-V": {"on_each_member's_sign": {"agree": 17, "disagree": 0}, "on_each_pair's_order": {"agree": 130, "disagree": 0, "too_close_to_tell": 6}, "mean_difference": -5.29, "mean_absolute_difference_as_percent_of_the_mean_size": 5.1, "mean_absolute_difference_in_changes_between_members_as_percent_of_their_mean_size": 9.5}, "PBE0-D3(BJ) against ωB97M-V": {"on_each_member's_sign": {"agree": 17, "disagree": 0}, "on_each_pair's_order": {"agree": 129, "disagree": 0, "too_close_to_tell": 7}, "mean_difference": -3.22, "mean_absolute_difference_as_percent_of_the_mean_size": 4.1, "mean_absolute_difference_in_changes_between_members_as_percent_of_their_mean_size": 10.5}, "r²SCAN-D4 against ωB97M-V": {"on_each_member's_sign": {"agree": 17, "disagree": 0}, "on_each_pair's_order": {"agree": 128, "disagree": 2, "too_close_to_tell": 6}, "mean_difference": 2.59, "mean_absolute_difference_as_percent_of_the_mean_size": 4.4, "mean_absolute_difference_in_changes_between_members_as_percent_of_their_mean_size": 12.8}}}, {"quantity": "the enthalpy of the fastest path's highest saddle over the free reactants at 298 K, in kJ/mol", "methods_and_checks": ["Single points in def2-TZVPD in PySCF, on ωB97X-D3(BJ) structures (or in a few cases ωB97X-V's) that the learned potential OrbMol-v2 proposed, with harmonic thermal terms. Each is one reaction of free molecules in the gas, which was listed by rule, and the pair may react faster in another way. Against measurements on small molecules, ωB97M-V missed three of our five marks. Its reaction enthalpies are off by 7 kJ/mol on average (8%) in 27 cases with no transition metal, which passed, and by 20 (24%) in 14 with one, which missed. Its 16 rates of abstraction are off threefold on average, which passed. Its 12 other rates are off twentyfold, and their changes between like cases by 106%, which missed. The worst are its only two of transition metals: Ti(NMe2)4 with NH3 is ten million times too slow, for no known reason, and Fe(CO)4 with H2, which changes spin, 20,000 times too fast. Its 20 activation energies are off by 7 kJ/mol (42%), which missed. In that order CCSD(T), which lacks that Ti case, is off by 6%, 16%, elevenfold, eightfold and 21%. Four more cases have no calculated rate. Nearly all the rates are of silanes and germanes, and none is of Mo, W, Ru, Rh or Ir, nor of an exchange between centres, a silylation, an addition to an oxo or a transfer of O."], "members": [{"member": "Co(acac)3 + AlH3 → CoH(acac)2 + AlH2(acac) (acac is acetylacetonate, C5H7O2)", "note": "Its own record has doubts.", "ωB97M-V": -14.0, "PW6B95-D3(BJ)": -24.8, "PBE0-D3(BJ)": -18.6, "r²SCAN-D4": -17.5}, {"member": "Cu(P(CH3)3)(acac) + AlH3 → CuH(P(CH3)3) + AlH2(acac) (acac is acetylacetonate, C5H7O2)", "note": "Its own record has doubts.", "ωB97M-V": -159.9, "PW6B95-D3(BJ)": -168.4, "PBE0-D3(BJ)": -165.7, "r²SCAN-D4": -167.8}, {"member": "Cu(acac)2 + AlH3 → CuH(acac) + AlH2(acac) (acac is acetylacetonate, C5H7O2)", "note": "Its own record has doubts.", "ωB97M-V": -105.6, "PW6B95-D3(BJ)": -106.4, "PBE0-D3(BJ)": -106.2, "r²SCAN-D4": -110.6}, {"member": "Ir(acac)(cod) + AlH3 → IrH(cod) + AlH2(acac) (acac is acetylacetonate, C5H7O2) (cod is 1,5-cyclooctadiene, C8H12)", "note": "Its own record has doubts.", "ωB97M-V": -172.0, "PW6B95-D3(BJ)": -172.9, "PBE0-D3(BJ)": -176.9, "r²SCAN-D4": -175.8}, {"member": "Ir(acac)3 + AlH3 → IrH(acac)2 + AlH2(acac) (acac is acetylacetonate, C5H7O2)", "note": "Its own record has doubts.", "ωB97M-V": -58.7, "PW6B95-D3(BJ)": -56.8, "PBE0-D3(BJ)": -59.7, "r²SCAN-D4": -53.3}, {"member": "Mo(acac)3 + AlH3 → MoH(acac)2 + AlH2(acac) (acac is acetylacetonate, C5H7O2) (Mo(acac)3 as a quartet) (MoH(acac)2 as a quartet)", "note": "Its own record has doubts.", "ωB97M-V": -64.1, "PW6B95-D3(BJ)": -74.4, "PBE0-D3(BJ)": -68.7, "r²SCAN-D4": -63.2}, {"member": "Ni(acac)2 + AlH3 → NiH(acac) + AlH2(acac) (acac is acetylacetonate, C5H7O2) (Ni(acac)2 as a triplet) (NiH(acac) as a triplet)", "note": "Its own record has doubts.", "ωB97M-V": -146.9, "PW6B95-D3(BJ)": -152.6, "PBE0-D3(BJ)": -149.4, "r²SCAN-D4": -161.6}, {"member": "Pt(acac)2 + AlH3 → PtH(acac) + AlH2(acac) (acac is acetylacetonate, C5H7O2)", "note": "Its own record has doubts.", "ωB97M-V": -25.2, "PBE0-D3(BJ)": -23.7, "r²SCAN-D4": -27.6}, {"member": "Rh(C2H4)2(acac) + AlH3 → RhH(C2H4)2 + AlH2(acac) (acac is acetylacetonate, C5H7O2)", "note": "Its own record has doubts.", "ωB97M-V": -154.9, "PW6B95-D3(BJ)": -156.6, "PBE0-D3(BJ)": -158.8, "r²SCAN-D4": -156.1}, {"member": "Rh(acac)(cod) + AlH3 → RhH(cod) + AlH2(acac) (acac is acetylacetonate, C5H7O2) (cod is 1,5-cyclooctadiene, C8H12)", "note": "Its own record has doubts.", "ωB97M-V": -125.4, "PW6B95-D3(BJ)": -132.7, "PBE0-D3(BJ)": -129.7, "r²SCAN-D4": -127.1}, {"member": "Rh(acac)3 + AlH3 → RhH(acac)2 + AlH2(acac) (acac is acetylacetonate, C5H7O2)", "ωB97M-V": 34.2, "PW6B95-D3(BJ)": 27.1, "PBE0-D3(BJ)": 33.6, "r²SCAN-D4": 30.6}, {"member": "Ru(acac)2(CO)2 + AlH3 → RuH(acac)(CO)2 + AlH2(acac) (acac is acetylacetonate, C5H7O2)", "note": "Its own record has doubts.", "ωB97M-V": -48.7, "PW6B95-D3(BJ)": -52.4, "PBE0-D3(BJ)": -46.0, "r²SCAN-D4": -45.3}], "agreement": {"margin": 4.0, "all methods": {"on_each_member's_sign": {"agree": 12, "disagree": 0}, "on_each_pair's_order": {"agree": 65, "disagree": 1}}, "PBE0-D3(BJ) against ωB97M-V": {"on_each_member's_sign": {"agree": 12, "disagree": 0}, "on_each_pair's_order": {"agree": 66, "disagree": 0}, "mean_difference": -2.38, "mean_absolute_difference_as_percent_of_the_mean_size": 3.3, "mean_absolute_difference_in_changes_between_members_as_percent_of_their_mean_size": 4.0}, "r²SCAN-D4 against ωB97M-V": {"on_each_member's_sign": {"agree": 12, "disagree": 0}, "on_each_pair's_order": {"agree": 65, "disagree": 1}, "mean_difference": -2.84, "mean_absolute_difference_as_percent_of_the_mean_size": 4.8, "mean_absolute_difference_in_changes_between_members_as_percent_of_their_mean_size": 7.4}, "PW6B95-D3(BJ) against ωB97M-V": {"on_each_member's_sign": {"agree": 11, "disagree": 0}, "on_each_pair's_order": {"agree": 54, "disagree": 0, "too_close_to_tell": 1}, "mean_difference": -4.99, "mean_absolute_difference_as_percent_of_the_mean_size": 5.4, "mean_absolute_difference_in_changes_between_members_as_percent_of_their_mean_size": 6.4}}}]}